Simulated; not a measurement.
{"property": "how strain changes a point defect's energies", "host": "β-Si3N4", "formula": "Si3N4", "defect": "As on a site of N", "symbol": "As_N", "method": "Plane-wave PAW DFT, in a supercell of 168 sites with one k-point away from Γ, Gaussian smearing of 0.01 eV and no symmetry, at 0 K and without vibrations, dispersion or spin–orbit coupling. Each charge starts from its own lowest site, structure and spin, which a search of many sites, rebonded shapes and random moves had found in r²SCAN and HSE06, without strain. HSE06 relaxed the atoms to 0.005 eV/Å without strain, and to 0.01 at each strain of the series. DD-r²SCAN and r²SCAN each moved the atoms again, without strain. Each method has its own lattice and elastic constants, and its cutoff's middle is 510 eV in HSE06, 570 eV in DD-r²SCAN and 570 eV in r²SCAN. DD-r²SCAN is a dielectric-dependent global hybrid on r²SCAN, whose 24.8% of exact exchange is the inverse of r²SCAN's optical permittivity. Each relaxed cell was searched for lower electronic states. A strained one starts from the unstrained structure and magnetic order, so another form may come lower under strain. Dipoles come from the stress less the perfect supercell's, averaged over the defect's own symmetry. Charged formation energies have Kumagai and Oba's correction, with r²SCAN's static permittivity and its slope in the strain. Their dipoles take the band edge's own slope, in place of the program's estimated offset.", "known_error": "Against measurements, and as a share of their mean size, HSE06 missed the volumes of 12 dopants in Si, Ge, GaAs and diamond by 20% on average, the pressure shifts of 16 levels in Si, Ge, GaAs and InP by 19%, and the traceless dipoles of 6 defects in Si and diamond by 26%, with every clear sign right. Most of those levels' shifts are largely the band's own. No other host was checked, and so no oxide or nitride.", "definitions": "Strain and stress are positive in tension. The conventional cell's a lies along x and its b in the plane of x and y, and tensors are listed as xx, yy, zz, yz, xz and xy. The elastic dipole is minus the formation energy's slope in the strain, with the atoms' chemical potentials fixed. The relaxation volume is that energy's slope in the pressure, where 1 Å³ is 6.24 meV/GPa. It's the crystal's change of volume at a fixed number of sites. An atom's listed neighbours are only its nearest, and may leave out bonds that are over about a tenth longer. A charged defect's values depend on where its electrons go, and have the Fermi level tied to the valence band's top unless they name the conduction band. Where a strain splits either edge, dipoles and slopes take its mean, while the series takes the highest valence state and the lowest conduction one. Under biaxial strain the crystal is a film on the named plane with a free face, and under uniaxial stress a bar along the named direction with free sides, both by linear elasticity. Slopes are for the printed orientation under each equivalent plane or direction. The series takes at each sign the one that lowers the energy most, as if the defect could turn. Each charge is oriented and turned by itself, so the difference of two charges' printed slopes needn't be a level's. The values hold only for the printed form and its copies under the host's symmetry. Any form on an unlike site or along an unlike bond wasn't strained, though it can lie close in energy and have slopes of the other sign.", "notes": ["By the search it can also take the charge -4 and -2, at which it wasn't strained."], "host_crystal": {"space_group": "P6_3/m", "a_b_c_Å": {"HSE06": [7.598, 7.598, 2.903], "DD-r²SCAN": [7.566, 7.566, 2.892], "r²SCAN": [7.605, 7.605, 2.906]}, "volume_per_atom_Å3": {"HSE06": 10.36, "DD-r²SCAN": 10.24, "r²SCAN": 10.4}, "bulk_modulus_GPa": {"HSE06": 257, "DD-r²SCAN": 269, "r²SCAN": 254}, "elastic_constants_in_HSE06_GPa": {"C11": 439, "C12": 199, "C13": 116, "C33": 571, "C44": 109, "C66": 120}, "band_gap_eV": {"HSE06": 5.78, "DD-r²SCAN": 7.01, "r²SCAN": 4.99}, "gap_under_pressure_meV_per_GPa": {"HSE06": 13.8, "DD-r²SCAN": 14.1, "r²SCAN": 14.4}, "dipole_to_add_per_unit_charge_for_the_conduction_band_in_HSE06_eV": [-4.3, -4.3, 21.1, 0.0, 0.0, 0.0]}, "states": [{"charge": 2, "net_spin_μB": 0, "structure_in_HSE06": {"point_group_within_0.1_Å": "3", "in_words": "One As has 1 N at 2.02 Å and 3 Si at 2.24 Å, and lies 0.45 Å from a site of N, which in the perfect crystal has 3 neighbours at a mean 1.73 Å. The host's other largest moves are Si by 0.48 Å, Si by 0.48 Å, Si by 0.48 Å and N by 0.44 Å.", "nearest_atoms_Å": ["As 0.00 0.00 0.00", "N 0.00 0.00 2.02", "Si -0.21 -2.19 -0.44", "Si -1.79 1.28 -0.44", "Si 2.00 0.91 -0.44"]}, "Bader_charges_and_volumes_in_HSE06": "As -0.87 e and 20.0 Å³; the perfect host's N -2.39 e and 15.7 Å³; the perfect host's Si +3.19 e and 3.2 Å³", "elastic_dipole_eV": {"HSE06": [34.2, 34.2, 1.8, 0.0, 0.0, 0.0], "DD-r²SCAN": [35.4, 35.4, 1.7, 0.0, 0.0, 0.0], "r²SCAN": [34.2, 34.2, 1.8, 0.0, 0.0, 0.0]}, "relaxation_volume_Å3": {"HSE06": 15.1, "DD-r²SCAN": 14.9, "r²SCAN": 15.3}, "relaxation_volume_with_the_Fermi_level_at_the_conduction_band_Å3": {"HSE06": 19.6, "DD-r²SCAN": 19.4, "r²SCAN": 19.9}, "slopes_of_the_formation_energy": {"meV_per_%_of_biaxial_strain": {"(0 0 1)": {"HSE06": -677, "DD-r²SCAN": -701, "r²SCAN": -677}}, "meV_per_%_of_strain_under_uniaxial_stress": {"[1 0 0], [1 1 0], [0 1 0]": {"HSE06": -195, "DD-r²SCAN": -202, "r²SCAN": -196}}}}, {"charge": 0, "net_spin_μB": 0, "structure_in_HSE06": {"point_group_within_0.1_Å": "m", "in_words": "One As lies between the sites, with 3 Si at 2.17 to 2.19 Å. A site of N, which in the perfect crystal has 3 neighbours at a mean 1.73 Å, is empty, with 2 Si at 1.92 Å and 1 Si at 2.18 Å from its middle. The host's other largest moves are Si by 0.45 Å.", "nearest_atoms_Å": ["As -0.17 0.42 0.00", "Si -0.74 -0.94 -1.61", "Si -0.74 -0.94 1.61", "Si 1.97 0.81 0.00"]}, "Bader_charges_and_volumes_in_HSE06": "As -1.78 e and 27.1 Å³", "elastic_dipole_eV": {"HSE06": [28.5, 9.1, 22.8, 0.0, 0.0, 7.6], "DD-r²SCAN": [30.2, 9.4, 23.8, 0.0, 0.0, 8.4], "r²SCAN": [29.1, 9.2, 22.8, 0.0, 0.0, 8.1]}, "relaxation_volume_Å3": {"HSE06": 12.5, "DD-r²SCAN": 12.6, "r²SCAN": 12.8}, "slopes_of_the_formation_energy": {"meV_per_%_of_biaxial_strain": {"(0 0 1)": {"HSE06": -283, "DD-r²SCAN": -301, "r²SCAN": -292}}, "meV_per_%_of_strain_under_uniaxial_stress": {"[1 0 0]": {"HSE06": -220, "DD-r²SCAN": -235, "r²SCAN": -226}, "[1 1 0]": {"HSE06": -106, "DD-r²SCAN": -116, "r²SCAN": -113}, "[0 1 0]": {"HSE06": 81, "DD-r²SCAN": 91, "r²SCAN": 86}}}}], "levels": [{"transition": "(+2/0)", "notes": ["These charges' lowest forms are different centres, on unlike sites. So this level and its shifts hold only if the defect can move from one to the other."], "above_the_valence_band_eV": {"HSE06": 1.65, "DD-r²SCAN": 2.15, "r²SCAN": 1.0}, "growth_of_its_distance_from_the_valence_band_meV_per_GPa": {"HSE06": -8, "DD-r²SCAN": -7, "r²SCAN": -8}, "growth_of_its_distance_from_the_conduction_band_meV_per_GPa": {"HSE06": 22, "DD-r²SCAN": 21, "r²SCAN": 22}}], "agreement_of_the_methods": "Each of the defect's volumes and slopes has 3 methods. Of the 11 that aren't close to zero, they agree on every sign, and their range is a median 3% of the largest size. They agree on the order of the charges' volumes.", "series_in_HSE06": {"hydrostatic_pressure": {"volume_change_%": [-1.5, 0.0, 1.5], "pressure_GPa": [3.96, 0.0, -3.74], "band_gap_eV": [5.837, 5.784, 5.731], "charge_+2": {"change_in_formation_energy_meV": [364, 0, -362], "the_same_at_the_conduction_band_meV": [471, 0, -467], "mean_distance_from_As_to_its_1_nearest_N_Å": [2.012, 2.015, 2.017]}, "charge_0": {"change_in_formation_energy_meV": [299, 0, -302], "mean_distance_from_As_to_its_3_nearest_Si_Å": [2.178, 2.182, 2.186]}, "(+2/0)_between_different_centres_above_the_valence_band_eV": [1.613, 1.645, 1.675]}, "biaxial_strain_on_(0 0 1)": {"strain_%": [-2.0, -1.0, 0.0, 1.0, 2.0], "stress_GPa": [-12.24, -6.02, 0.0, 5.8, 11.34], "volume_change_per_unit_strain": 1.59, "band_gap_eV": [5.433, 5.61, 5.784, 5.918, 5.763], "rise_of_the_valence_top_beyond_its_mean_slope_meV": [2, 1, 0, 1, 4], "charge_+2": {"change_in_formation_energy_meV": [1316, 668, 0, -686, -1380], "the_same_at_the_conduction_band_meV": [614, 321, 0, -417, -1422], "mean_distance_from_As_to_its_1_nearest_N_Å": [2.003, 2.009, 2.015, 2.019, 2.023]}, "charge_0": {"change_in_formation_energy_meV": [548, 279, 0, -286, -577], "mean_distance_from_As_to_its_3_nearest_Si_Å": [2.176, 2.179, 2.182, 2.186, 2.191]}, "(+2/0)_between_different_centres_above_the_valence_band_eV": [1.261, 1.451, 1.645, 1.845, 2.047]}, "uniaxial_stress_along_[1 0 0]_unless_another_is_named": {"strain_%": [-1.0, 0.0, 1.0], "stress_GPa": [-3.38, 0.0, 3.43], "volume_change_per_unit_strain": 0.46, "band_gap_eV": [5.732, 5.784, 5.831], "charge_+2": {"change_in_formation_energy_meV": [195, 0, -196], "the_same_at_the_conduction_band_meV": [91, 0, -102], "mean_distance_from_As_to_its_1_nearest_N_Å": [2.013, 2.015, 2.016]}, "charge_0": {"direction": ["[0 1 0]", null, "[1 0 0]"], "change_in_formation_energy_meV": [-84, 0, -219], "mean_distance_from_As_to_its_3_nearest_Si_Å": [2.183, 2.182, 2.185]}, "(+2/0)_between_different_centres_above_the_valence_band_eV": [1.506, 1.645, 1.634]}}, "run_times": ["HSE06 relaxation and search for lower states of the perfect supercell, in the DFT code (168 atoms): 25 s on one H200.", "HSE06 relaxation and search for lower states, in the DFT code, 2 runs (168 atoms): 23 to 31 s each on one H200.", "HSE06 relaxations and searches for lower states under strain of the perfect supercell, in the DFT code, 4 runs (168 atoms): 36 to 72 s each on one H200.", "HSE06 relaxations and searches for lower states under strain, in the DFT code, 2 runs (168 atoms): 172 to 191 s each on one H200.", "DD-r²SCAN relaxation and search for lower states of the perfect supercell, in the DFT code (168 atoms): 33 s on one H100.", "DD-r²SCAN relaxation and search for lower states, in the DFT code, 2 runs (168 atoms): 33 s each on one H200.", "r²SCAN relaxation and search for lower states of the perfect supercell, in the DFT code (168 atoms): 95 s on 8 vCPUs (AMD EPYC).", "r²SCAN relaxation and search for lower states, in the DFT code, 2 runs (168 atoms): 110 to 128 s each on 8 vCPUs (AMD EPYC)."]}